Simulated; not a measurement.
{"material": "amorphous Si₇₂La₂₈ oxynitride with 22% N", "family": "silicate, aluminate and oxynitride glasses", "design": {"Al": 0, "Mg": 0, "Sr": 0, "La": 28, "Y": 0, "Sc": 0, "Ta": 0, "Ti": 0, "nitrogen": 22}, "nominal_atomic_percent": {"Si": 26.91, "La": 10.46, "O": 48.85, "N": 13.78}, "method": "One small cell of this glass, which a learned potential quenched from the melt. r²SCAN in the DFT code relaxed the atoms without spin, in a cell whose volume the potential had set, and HSE06 was run on the result. A gap lies between a cell's highest filled and lowest empty levels at Γ, so tail and defect states count. The formation energy is from the elements' crystals and O₂ and N₂ molecules, with no correction. The quench is many orders of magnitude faster than any real melt's, and the glass has no hydrogen or pores, so a deposited film may be denser or lighter. This composition may crystallise, unmix or lose nitrogen when it is really melted.", "check_against_measurements": "None of these values has been checked against measurements.", "atoms_in_the_cell": {"La": 9, "N": 11, "O": 39, "Si": 21}, "shows_crystalline_order": false, "formation_energy_ev_per_atom": -2.701, "r2scan_gap_ev": 3.746, "hse06_gap_ev": 4.784, "relaxation": {"converged": true, "steps": 7, "energy_change_ev": -0.155, "largest_force_left_ev_per_angstrom": 0.056}, "structure_from_the_learned_potential": {"cubic_cell_side_angstrom": 10.434, "positions_angstrom": {"La": [[2.798, 9.28, 9.63], [3.218, 6.278, 3.345], [5.169, 3.618, 0.579], [6.809, 9.592, 0.767], [10.418, 6.931, 1.046], [0.628, 1.527, 6.794], [3.915, 9.358, 5.97], [5.418, 6.39, 7.483], [1.38, 6.351, 7.925]], "N": [[5.293, 2.57, 2.813], [9.398, 4.27, 4.277], [0.228, 2.689, 0.191], [8.999, 3.22, 7.076], [6.863, 5.011, 3.38], [1.976, 4.481, 4.498], [8.525, 2.655, 2.245], [9.758, 8.351, 4.896], [2.817, 2.438, 6.336], [7.847, 3.217, 9.9], [9.432, 7.166, 7.643]], "O": [[5.54, 0.828, 10.057], [4.594, 4.233, 4.785], [8.548, 9.676, 8.072], [1.937, 3.342, 8.681], [5.471, 10.267, 2.342], [0.129, 5.975, 5.766], [8.628, 10.323, 3.135], [8.975, 5.292, 1.648], [3.058, 0.872, 2.694], [4.611, 2.674, 8.5], [0.709, 6.202, 3.134], [5.293, 6.938, 4.74], [2.723, 7.27, 0.753], [7.805, 6.525, 5.529], [9.149, 0.828, 0.301], [4.406, 5.673, 9.537], [7.597, 9.811, 5.534], [1.319, 0.145, 0.875], [0.888, 5.283, 10.013], [4.774, 5.872, 1.621], [5.04, 8.122, 10.4], [7.464, 7.964, 3.455], [3.913, 0.191, 8.025], [9.218, 1.752, 4.883], [3.111, 7.802, 7.827], [2.227, 7.791, 4.938], [3.424, 4.735, 7.006], [1.389, 10.087, 5.648], [0.508, 8.347, 9.339], [0.89, 0.582, 8.874], [2.841, 3.659, 0.667], [6.461, 0.812, 7.526], [8.569, 8.122, 10.236], [1.188, 9.296, 3.091], [0.429, 1.358, 2.989], [6.82, 4.719, 7.924], [4.666, 0.562, 4.724], [6.088, 8.658, 7.295], [6.998, 3.078, 5.087]], "Si": [[0.316, 1.009, 10.303], [1.573, 0.345, 2.498], [0.991, 8.832, 4.687], [6.792, 6.589, 4.199], [5.174, 1.078, 8.522], [1.492, 3.779, 10.253], [9.307, 7.042, 6.007], [8.437, 4.37, 2.825], [7.97, 3.693, 8.314], [8.944, 2.55, 0.536], [3.259, 3.226, 7.748], [5.907, 3.626, 3.974], [4.242, 6.736, 0.336], [8.59, 3.213, 5.433], [8.349, 9.135, 4.263], [0.451, 5.144, 4.354], [9.339, 8.36, 8.803], [9.256, 1.438, 3.262], [3.138, 3.833, 5.443], [7.2, 9.819, 7.121], [4.685, 0.985, 3.162]]}}, "structure_relaxed_by_dft": {"cubic_cell_side_angstrom": 10.434, "positions_angstrom": {"La": [[2.785, 9.252, 9.646], [3.225, 6.252, 3.374], [5.162, 3.612, 0.576], [6.775, 9.567, 0.703], [0.009, 6.898, 1.034], [0.629, 1.567, 6.797], [3.897, 9.462, 5.998], [5.393, 6.445, 7.601], [1.383, 6.347, 7.873]], "N": [[5.337, 2.543, 2.805], [9.369, 4.278, 4.262], [0.239, 2.692, 0.171], [9.015, 3.254, 7.076], [6.85, 5.001, 3.345], [1.951, 4.453, 4.573], [8.537, 2.658, 2.228], [9.753, 8.344, 4.881], [2.875, 2.386, 6.336], [7.879, 3.248, 9.882], [9.409, 7.171, 7.623]], "O": [[5.603, 0.906, 10.081], [4.567, 4.224, 4.733], [8.551, 9.682, 8.092], [1.966, 3.332, 8.664], [5.433, 10.241, 2.279], [0.112, 5.971, 5.75], [8.631, 10.329, 3.16], [8.973, 5.285, 1.627], [3.063, 0.865, 2.698], [4.651, 2.699, 8.517], [0.734, 6.146, 3.123], [5.295, 6.931, 4.723], [2.699, 7.267, 0.786], [7.808, 6.513, 5.496], [9.14, 0.835, 0.3], [4.321, 5.647, 9.554], [7.586, 9.787, 5.547], [1.305, 0.15, 0.884], [0.925, 5.275, 10.005], [4.762, 5.884, 1.628], [5.011, 8.076, 10.341], [7.448, 7.969, 3.443], [3.94, 0.204, 8.106], [9.183, 1.767, 4.887], [3.131, 7.814, 7.843], [2.214, 7.825, 4.966], [3.476, 4.71, 6.993], [1.339, 10.115, 5.657], [0.515, 8.303, 9.309], [0.852, 0.57, 8.872], [2.838, 3.605, 0.681], [6.478, 0.823, 7.535], [8.583, 8.105, 10.223], [1.195, 9.325, 3.109], [0.425, 1.387, 3.002], [6.823, 4.744, 7.912], [4.728, 0.543, 4.689], [6.09, 8.683, 7.356], [6.969, 3.097, 5.117]], "Si": [[0.31, 1.012, 10.308], [1.571, 0.364, 2.501], [0.98, 8.852, 4.693], [6.785, 6.579, 4.182], [5.21, 1.104, 8.545], [1.516, 3.775, 10.238], [9.292, 7.03, 5.987], [8.433, 4.366, 2.801], [7.97, 3.727, 8.305], [8.954, 2.552, 0.517], [3.3, 3.207, 7.745], [5.906, 3.624, 3.963], [4.202, 6.717, 0.35], [8.562, 3.235, 5.444], [8.336, 9.128, 4.265], [0.44, 5.122, 4.358], [9.341, 8.35, 8.797], [9.253, 1.445, 3.269], [3.154, 3.813, 5.471], [7.206, 9.821, 7.141], [4.709, 0.974, 3.136]]}}, "run_times": ["a learned potential's quench at 7 K/ps in LAMMPS, 4 melts to a run, 4 runs (399 to 401 atoms): 3,791 to 4,549 s each on 4 vCPUs (AMD EPYC).", "a learned potential's quench of 6 small cells in LAMMPS (80 atoms): 230 s on 4 vCPUs (AMD EPYC).", "r²SCAN relaxation, 6 runs (78 to 83 atoms): 27 to 73 s each on 16 vCPUs (AMD EPYC, Intel Xeon).", "r²SCAN single point, 6 runs (78 to 83 atoms): 6 to 16 s each on 16 vCPUs (AMD EPYC, Intel Xeon).", "HSE06 single point, 6 runs (78 to 83 atoms): 15 to 44 s each on 16 vCPUs (AMD EPYC, Intel Xeon)."]}